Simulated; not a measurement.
{"reaction": "Ru(tmm)(CO)2 + C6H5OH → RuH(OC6H5)(tmm)(CO)2", "site": "C6H5OH stands for a phenolic hydroxyl. The surface is an oxidised carbon mask, or a resist.", "fragment": "Ru(tmm)(CO)2 is a fragment of the precursor Ru(tmm)(CO)3, and the cost of making it is left out.", "what": "Oxidative addition. It breaks H–O, and makes Ru–H and Ru–O.", "abbreviations": {"tmm": "trimethylenemethane, C4H6"}, "about": "In area-selective deposition, unwanted growth often starts at a few sites or flaws of the surface that should stay bare. This is one first reaction at such a site, of a precursor, a fragment of one, an inhibitor, a co-reactant or a by-product. The second reactant is a small molecule that stands for one site of a surface, and its other groups only cap the bonds that would go on into the solid. It's free in the gas, so it lacks the solid's stiffness, crowding and neighbouring sites, and a cap that bends round and binds can set a value or a trend. Each molecule is taken as a monomer, though some dimerise, as many of Al's do. The entropies and rates are those of two free molecules, so they don't give a chance of sticking to a surface. The reaction was listed by rule, so the same pair may react faster in another way, and its molecules may never have been made. A complex may be held by a cap, and needn't be the lowest. Formulas show which atoms were joined at the start, and no multiple bonds.", "method": {"program": "PySCF 2.15.1, in Gaussian basis sets with density fitting. Elements beyond Kr have scalar-relativistic core potentials, and lighter ones no relativity.", "search": "The learned potential OrbMol-v2 searched each molecule's shapes, conformers and spins. It sought the path from random guesses with the bonds half made, and by drawing the free molecules together, and followed each saddle down on both sides. Isomers of one complex are taken to interconvert freely.", "structures": "The lowest few forms of each molecule and the lowest path's saddles were relaxed in ωB97X-D3(BJ), in def2-TZVP with def2-SVP on C and H. So were that path's intermediates, and the reactants' complex and the deepest one where the potential binds them by over 34 kJ/mol, in one whole spin. That functional also gave the harmonic vibrations (by finite differences), the dipoles, the Mayer bond orders and the Hirshfeld charges, whose free atoms are spherical, spin-restricted Hartree–Fock ones.", "energies": "Single points on those structures in def2-TZVPD, with no counterpoise correction. ωB97M-V is the main method, and each molecule has the spin that is lowest in it. Open shells are unrestricted, and so is a singlet saddle, pair's complex or molecule with a partly filled d shell, where ωB97X-D3(BJ) finds that lower. Those states were tested for stability only in that functional, from which the others start. The d⁰ molecules of Cr, Ru and Os were tested too, unless a doubt says otherwise, but are taken as open shells only where all four functionals prefer that by 8 kJ/mol or more, since exact exchange favours it. Other singlet molecules are restricted and untested. r²SCAN has no exact exchange, and usually puts barriers too low. Spin–orbit coupling is left out, but for the levels of free O, OH and halogen atoms, which are from separate first-order PBE0 runs in our DFT code.", "thermal_terms": "Ideal gases at 1 bar, of rigid rotors with unscaled harmonic vibrations, each in one conformer. The entropy of modes under about 100 cm⁻¹ is damped by Grimme's formula. All the methods share these terms.", "rates": "Transition-state theory from the free reactants over each saddle, with Eckart's tunnelling. That is in series with their meeting, as hard spheres 5 Å across, and with the products' parting, by detailed balance with such a meeting (or for a single product, with its falling apart at kT/h). They're forward rates, in the limit of high pressure, with any complex in a steady state. An error of 10 kJ/mol changes one eightfold at 300 °C. The shared entropies' error can be tenfold too, and isn't in the spread."}, "known_errors": ["Against measurements on small molecules, ωB97M-V missed three of our five marks. Its reaction enthalpies are off by 7 kJ/mol on average (8%) in 27 cases with no transition metal, which passed, and by 20 (24%) in 14 with one, which missed. Its 16 rates of abstraction are off threefold on average, which passed. Its 12 other rates are off twentyfold, and their changes between like cases by 106%, which missed. The worst are its only two of transition metals: Ti(NMe2)4 with NH3 is ten million times too slow, for no known reason, and Fe(CO)4 with H2, which changes spin, 20,000 times too fast. Its 20 activation energies are off by 7 kJ/mol (42%), which missed. In that order CCSD(T), which lacks that Ti case, is off by 6%, 16%, elevenfold, eightfold and 21%. Four more cases have no calculated rate. Nearly all the rates are of silanes and germanes, and none is of Mo, W, Ru, Rh or Ir, nor of an exchange between centres, a silylation, an addition to an oxo or a transfer of O.", "In 47 random cases with a rate, most of them small, a separate search from other random starts gave one over ten times higher in 1 (2%), by 300,000 times, and over ten times lower in 2.", "DFT refines only the potential's lowest saddle for a stage, unless that fails. ", "No site's model was checked against a measurement on a surface. So a small difference between two sites may be chance."], "molecules": {"Ru(tmm)(CO)2": {"spin": "singlet", "charges_e": ["Ru +0.34"], "dipole_D": 1.52, "symmetry_number": 1}, "C6H5OH": {"spin": "singlet", "reacting_bonds": ["H–O 0.96 Å, order 0.96"], "dipole_D": 1.35, "symmetry_number": 1}, "RuH(OC6H5)(tmm)(CO)2": {"search": "This form is from a further search, which tried other starts in this spin. It's 112 kJ/mol under the first search's in ωB97M-V, from which the path was sought.", "spin": "singlet", "other_spins_over_it_kJ_mol": {"triplet": {"ωB97M-V": 92.8, "PW6B95-D3(BJ)": 88.8, "PBE0-D3(BJ)": 85.3, "r²SCAN-D4": 67.4}}, "reacting_bonds": ["Ru–H 1.65 Å, order 0.58", "Ru–O 2.05 Å, order 0.58"], "charges_e": ["Ru +0.42"], "dipole_D": 4.56, "symmetry_number": 1}}, "the_parted_bond_in_the_product": "H–O 2.45 Å, order 0.03", "reaction_enthalpy_at_298_K_kJ_mol": {"ωB97M-V": 56.1, "PW6B95-D3(BJ)": 58.8, "PBE0-D3(BJ)": 50.0, "r²SCAN-D4": 29.5, "range": "29.3 kJ/mol, 60% of their mean size", "signs": "agree"}, "of_which_zero_point_kJ_mol": -4.0, "reaction_entropy_at_298_K_J_mol_K": -185.7, "ωB97M-V_reaction_free_energy_at_1_bar_kJ_mol": {"100 °C": 126.3, "200 °C": 145.9, "300 °C": 165.5, "400 °C": 185.0}, "paths": [{"whole_spin": "singlet", "tries": 276, "path": "The lowest found. A lower one may exist.", "stages": [{"saddle_between": "the reactants' complex and the product, by descents in DFT", "imaginary_mode_cm-1": "861i", "enthalpy_over_the_free_reactants_at_298_K_kJ_mol": {"ωB97M-V": 81.0, "PW6B95-D3(BJ)": 89.3, "PBE0-D3(BJ)": 78.8, "r²SCAN-D4": 58.4, "range": "30.9 kJ/mol, 40% of their mean size", "signs": "agree"}, "of_which_zero_point_kJ_mol": -10.4, "entropy_at_298_K_J_mol_K": -175.2, "parting": ["H–O 1.64 Å, order 0.17"], "forming": ["Ru–H 1.58 Å, order 0.61", "Ru–O 2.13 Å, order 0.50"], "other_bonds_between_the_two": ["C–H 1.92 Å, order 0.14"], "charge_on_the_first_reactants_atoms_e": 0.27, "structure_Å": "Ru 0.00 0.00 0.00; C -1.95 -0.04 0.97; H -2.80 -0.14 0.29; H -2.08 0.69 1.77; C -1.13 -1.20 1.23; C -0.93 -2.00 0.06; H -1.77 -2.16 -0.62; H -0.15 -2.76 0.06; C 0.05 -0.90 1.99; H 0.83 -1.66 2.07; H -0.03 -0.20 2.83; C 0.14 1.83 0.44; O 0.17 2.94 0.73; C -0.43 0.39 -1.87; O -0.71 0.60 -2.95; O 1.86 -0.92 -0.49; H 1.48 0.47 0.31; C 2.36 -0.69 -1.72; C 2.84 0.57 -2.12; H 2.80 1.41 -1.42; C 3.37 0.75 -3.40; H 3.75 1.74 -3.69; C 3.43 -0.31 -4.30; H 3.85 -0.16 -5.30; C 2.96 -1.56 -3.91; H 3.00 -2.41 -4.61; C 2.42 -1.75 -2.64; H 2.04 -2.73 -2.32"}], "lowest_complexes_found": [{"what": "the reactants' complex", "enthalpy_over_the_free_reactants_at_298_K_kJ_mol": {"ωB97M-V": -84.1, "PW6B95-D3(BJ)": -74.2, "PBE0-D3(BJ)": -80.4, "r²SCAN-D4": -82.4, "range": "9.9 kJ/mol, 12% of their mean size", "signs": "agree"}, "entropy_at_298_K_J_mol_K": -181.7, "parting": ["H–O 0.97 Å, order 0.95"], "forming": ["Ru–H 4.62 Å, order 0.00", "Ru–O 3.92 Å, order 0.00"], "other_bonds_between_the_two": ["Ru–C 2.45 Å, order 0.29", "Ru–C 2.50 Å, order 0.25"], "charge_on_the_first_reactants_atoms_e": -0.09}]}], "rates": {"°C": [100, 200, 300, 400], "log10_rate_constant_cm3_per_molecule_and_s": {"ωB97M-V": [-26.8, -24.4, -22.8, -21.7], "PW6B95-D3(BJ)": [-28.0, -25.3, -23.6, -22.3], "PBE0-D3(BJ)": [-26.5, -24.2, -22.6, -21.5], "r²SCAN-D4": [-23.6, -21.9, -20.8, -19.9], "range": [4.4, 3.4, 2.8, 2.4]}, "ωB97M-V_log10_chance_per_collision": [-17.3, -14.9, -13.4, -12.3], "ωB97M-V_limited_at_300_°C_by": "a saddle", "ωB97M-V_tunnelling_factor_at_the_highest_saddle": [1.6, 1.4, 1.2, 1.2]}, "doubts": ["Some of these results are doubtful; see the notes after them."], "notes_on_the_results": {"doubts": ["In the product the new H bridges the metal and a ligand's carbon (C–H 1.52 Å, order 0.32), so it's no plain hydride.", "In ωB97X-D3(BJ) RuH(OC6H5)(tmm)(CO)2 has a singlet form at least 100 kJ/mol lower, in which a new C–H bond has formed, so it may not last.", "DFT didn't confirm the potential's lowest saddle for a stage of the singlet path, so the one given is from its next, which was up to 39 kJ/mol higher."]}, "run_times": ["search over shapes, conformers and spins, with the learned potential OrbMol-v2, 2 runs (13 to 15 atoms): 37 to 71 s each on 4 vCPUs (AMD EPYC).", "ωB97X-D3(BJ) relaxations and vibrations, and single points in four functionals, in PySCF (15 atoms): 1,134 s on 8 vCPUs (AMD EPYC).", "ωB97X-D3(BJ) relaxations and vibrations, and single points in four functionals, in PySCF (13 atoms): 454 s on 4 vCPUs (Intel Xeon).", "search over shapes, conformers and spins, with the learned potential OrbMol-v2 (28 atoms): 320 s on 16 vCPUs (AMD EPYC).", "ωB97X-D3(BJ) relaxations and vibrations, and single points in four functionals, in PySCF, 3 runs (28 atoms): 5,470 to 16,807 s each on 16 vCPUs (AMD EPYC, Intel Xeon).", "search for a reaction's path, with the learned potential OrbMol-v2, 6 runs (28 atoms): 1,029 to 1,966 s each on 16 vCPUs (AMD EPYC).", "ωB97X-D3(BJ) saddle search and vibrations, and single points in four functionals, in PySCF, 2 runs (28 atoms): 5,871 to 13,250 s each on 16 vCPUs (AMD EPYC).", "ωB97X-D3(BJ) descents from a saddle, in PySCF (28 atoms): 4,191 s on 16 vCPUs (Intel Xeon).", "ωB97X-D3(BJ) relaxation of a complex, its vibrations, and single points in four functionals, in PySCF (28 atoms): 5,441 s on 16 vCPUs (Intel Xeon)."]}